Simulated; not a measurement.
{"material": "Cmcm TiSi₂(010) on I4mm BaSrTi₂O₆(110) [perovskite (100)]", "family": "metals on semiconductors and insulators", "design": {"substrate": "BaSrTi2O6", "film": "TiSi2 Cmcm", "fit": 1}, "method": "One abrupt interface between two stoichiometric slabs in vacuum, at 0 K, with the film strained to the substrate. Indices are on the axes of each space group's standard setting. Each crystal was relaxed beforehand in r²SCAN+rVV10 in VASP. The learned potential PET-MAD ranked its faces and endings, and with D3 chose the arrangement, and but for magnetic metals and some other magnets set the film's thinning and inner displacements and each slab's far face, which DFT holds as they are. r²SCAN+rVV10 in our DFT code (PAW, 480 eV, dipole correction) relaxed up to 6 Å on each side of the interface, and the same atoms of each slab alone, for up to three pairs of endings. The values are those of the pair with the highest work of separation less the cost of its two cuts, which is the potential's less what the bare slabs gain in DFT. Band edges are those of the unstrained bulk crystals in HSE06, plus any spin–orbit shift from r²SCAN in VASP, lined up by the atoms' potentials in each slab's middle, and followed to the interface along any field there.", "check_against_measurements": {"summary": "The barriers were compared with published measurements on 249 pairs, whatever face was measured and with a pair's two barriers related by its measured gap, and were 0.45 eV off for electrons and 0.53 for holes (root mean square), with the largest misses on wide gaps. Their differences between two substrates under one metal beat predicting none, though for electrons only narrowly without the gaps of over 5 eV, but those between two metals on one substrate didn't: they were 0.44 eV off against 0.38, though 70% of those measured at 0.2 eV or more had the right sign. The works were compared with those of 62 pairs, mostly from liquid drops on ceramics or glass and then raised by 28% (the median by which the solid metals' calculated surface energies exceed their liquids' measured surface tensions), and were 0.76 J/m² too high on average, most of all on nitrides, SiC and diamond, and their differences were worse than predicting none (1.04 against 0.54 J/m²). The dipole is unchecked. Where two metals' barriers were calculated to differ by 0.65 eV or more, the measured difference was typically a third of that, so a ranking of metals is the calculation's, and may not hold in real contacts. The 25 electron barriers that were calculated at 0.6 eV or less, with 1.5 eV or more for holes, were 0.5 eV too low on average. About a fifth of the library was added after this comparison: most of its magnets, ordered alloys and semimetals, every crystal of over 24 atoms, and those with Pr, Nd or a noble gas. Eleven electron barriers with those metals, seven of them Cr's, were then 0.77 eV off, or 0.43 without Cr on BN, which was 2.2 eV too low. Three more were stopped unfinished.", "properties": {"electron barrier": {"bar": "missed, with an error in a change of substrate of 0.63 eV, against a bar of 0.40 and 1.31 for predicting no change", "least_change_taken_as_resolved": "0.65 eV"}, "hole barrier": {"bar": "missed, with an error in a change of substrate of 0.80 eV, against a bar of 0.40 and 1.71 for predicting no change", "least_change_taken_as_resolved": "0.8 eV"}}, "failed": {"a barrier's change between two metals on one substrate": "an error of 0.44 eV, against a bar of 0.40 and 0.38 for predicting no change", "work of separation": "an error in a change of 1.04 J/m², against a bar of 0.45 and 0.54 for predicting no change"}}, "known_limit": "Against measurements of liquid metals on crystals with a gap, this method's works of separation did worse than predicting no change. They are those of ideal, clean faces, and can be many times the measured ones, above all on diamond, SiC and nitrides. Our DFT code often warns that a k-mesh, which is shifted off Γ, lacks the crystal's symmetry. For 107 bulk crystals with that warning, the HSE06 gaps were within 0.1 eV of VASP's. Its effect on the slabs is untested.", "warnings": ["BaSrTi₂O₆ is a small ordered cell, which stands for a crystal whose mixed atoms are usually disordered. Its gap and band edges may differ from a random one's by a few tenths of an eV.", "Nothing tests how far the two crystals would react in time, or whether this interface could be grown. Other faces, endings or oxygen contents can give very different values."], "caution": "Some of these results are doubtful; see the notes after them.", "substrate": {"formula": "BaSrTi2O6", "space_group": "I4mm", "lattice_lengths_A": [5.577, 5.577, 7.928], "face": "(110)", "cells_in_the_ending": 1, "outer_planes_before_relaxing": "Ti₂O₄, BaSrO₂ at 2.0 Å", "on_the_relaxed_bare_face": "each element's outermost atom lies at a depth of 0.0 Å for O, 0.1 Å for Ti, 1.8 Å for Sr and 1.9 Å for Ba", "hse06_gap_eV": 3.31, "r2scan_rvv10_gap_without_spin_orbit_coupling_eV": 2.23, "spin_orbit_coupling_included": true, "bare_ionisation_energy_eV": 7.29, "bare_electron_affinity_eV": 3.98}, "film": {"formula": "TiSi2", "space_group": "Cmcm", "lattice_lengths_A": [3.522, 13.501, 3.563], "face": "(010)", "cells_in_the_ending": 1, "outer_planes_before_relaxing": "Ti, Si at 0.6 Å, Si at 2.2 Å, Ti at 2.8 Å", "on_the_relaxed_bare_face": "each element's outermost atom lies at a depth of 0.0 Å for Ti and 0.1 Å for Si", "note": "The lattice lengths are the unstrained crystal's, and the bare levels the strained film's.", "bare_work_function_eV": 3.7}, "fit": "5 cells of TiSi₂(010) on 2 of BaSrTi₂O₆(110), with [201] along [1-10], in 62.5 Å² and 160 atoms; the film is strained by +0.3% and −0.7% in the plane and +0.1% along its normal", "values": {"electron_barrier_eV": 0.31, "hole_barrier_eV": 2.99, "work_of_separation_J_per_m2": 2.05, "shortest_distance_across_A": 1.99, "interface_dipole_eV": -0.59}, "standard_errors": {"work_of_separation_J_per_m2": 0.1, "electron_barrier_eV": 0.2, "hole_barrier_eV": 0.2, "interface_dipole_eV": 0.34, "shortest_distance_across_A": 0.12}, "definitions": {"electron_barrier_eV": "The substrate's conduction edge less the Fermi level.", "hole_barrier_eV": "The Fermi level less the substrate's valence edge.", "work_of_separation_J_per_m2": "The energy to part the interface into two relaxed slabs, with the film still strained.", "shortest_distance_across_A": "The shortest distance between an atom of the substrate and one of the film.", "interface_dipole_eV": "How far joining raises the film's levels against the substrate's, from where a common vacuum level puts them.", "standard_errors": "Rough allowances for tied endings, a field in a slab, charge in r²SCAN's bands or a semimetal's gap on the k-mesh. They aren't statistical, and leave out the method's own error."}, "search": ["the learned potential PET-MAD, with D3's dispersion, relaxed 48 placings of 6 pairs of endings, and has a work of separation of 2.28 J/m² for this one", "BaSrTi₂O₆ ends, before relaxing and in one cell of its face, in Ti₂O₄, BaSrO₂ at 2.0 Å", "TiSi₂ ends, before relaxing and in one cell of its face, in Ti, Si at 0.6 Å, Si at 2.2 Å, Ti at 2.8 Å", "BaSrTi₂O₆'s indices are on its ordered cell's axes, and its (110) is the (100) face of its parent perovskite"], "other_endings": ["in the same DFT with TiSi₂ ending in Si, Ti at 0.6 Å, Si₂ at 2.6 Å, which ranks 0.07 J/m² behind: electron barrier 0.31 eV, hole barrier 2.99 eV, dipole −0.04 eV and work of separation 1.85 J/m², with a bare work function of 4.25 eV for TiSi₂ and Si–O nearest across (its joined cell's furthest atom, of Si, moved 0.77 Å; less sure, for charge in r²SCAN's own bands)", "in the same DFT with BaSrTi₂O₆ ending in BaSrO₂, Ti₂O₄ at 2.0 Å, which ranks 1.03 J/m² behind: electron barrier 0.14 eV, hole barrier 3.17 eV, dipole +2.69 eV and work of separation 1.02 J/m², with a bare ionisation energy of 4.18 eV for BaSrTi₂O₆ and Ti–O nearest across (its joined cell's furthest atom, of O, moved 0.73 Å; less sure, for charge in r²SCAN's own bands)", "another pair of endings ties with the first, in this ranking or in the potential's alone, so its values could have come first"], "bonding": "shortest distance across 1.99 Å (Ti–O, the film's atom first); contacts within 1.17 times their covalent radii and 0.7 Å of both atoms' shortest: Ti–O 12.8 per nm² at 1.99–2.09 Å, Ti–Ti 6.4 per nm² at 2.75–2.76 Å, Si–Ti 6.4 per nm² at 2.82–2.89 Å", "structure": {"cell_A": [[5.563, 5.591, 0.0], [-5.62, 5.591, 0.0], [0.0, 0.0, 44.8]], "symbols": "Ba Sr O O O Ti Ti O O O Ba Sr O O O Ti Ti O O O Ba Sr O O O Ti Ti O O O Ba Sr O O O Ti Ti O O O Ba Sr O O O Ti Ti O O O Ba Sr O O O Ti Ti O O O Ba Sr O O O Ti Ti O O O Ba Sr O O O Ti Ti O O O Ba Sr O O O Ti Ti O O O Ba Sr O O O Ti Ti O O O Si Si Ti Si Si Ti Si Si Ti Si Si Ti Si Si Ti Si Si Ti Si Si Ti Si Si Ti Si Si Ti Si Si Ti Si Si Ti Si Si Ti Si Si Ti Si Si Ti Si Si Ti Si Si Ti Si Si Ti Si Si Ti Si Si Ti Si Si Ti", "substrate_atoms": 100, "positions_from_the_learned_potential_A": [[2.77, 2.82, 6.75], [-0.03, 5.6, 7.03], [-2.9, 5.63, 6.76], [-0.08, 8.46, 6.76], [1.34, 4.23, 8.7], [2.76, 5.6, 8.66], [-0.01, 2.8, 8.66], [4.12, 4.24, 8.68], [1.35, 1.45, 8.68], [-1.47, 7.03, 8.67], [-0.05, 5.61, 10.71], [2.78, 2.81, 10.71], [-0.11, 8.43, 10.69], [-2.87, 5.65, 10.69], [-1.49, 7.04, 12.64], [-0.01, 2.79, 12.64], [2.77, 5.59, 12.64], [1.33, 1.46, 12.64], [4.11, 4.25, 12.64], [1.32, 4.25, 12.65], [2.76, 2.82, 14.61], [-0.04, 5.6, 14.61], [-2.88, 5.64, 14.61], [-0.09, 8.44, 14.61], [1.32, 4.25, 16.58], [2.77, 5.59, 16.59], [-0.01, 2.79, 16.59], [4.11, 4.25, 16.59], [1.33, 1.46, 16.59], [-1.49, 7.04, 16.59], [-0.05, 5.62, 18.56], [2.77, 2.8, 18.56], [-0.1, 8.44, 18.56], [-2.87, 5.65, 18.56], [-1.46, 7.04, 20.58], [-0.04, 2.8, 20.49], [2.76, 5.62, 20.49], [1.34, 1.46, 20.5], [4.13, 4.22, 20.49], [1.32, 4.23, 20.59], [2.74, 2.83, 22.48], [-0.07, 5.63, 22.28], [-3.04, 5.69, 22.52], [-0.02, 8.6, 22.52], [1.13, 4.33, 24.31], [2.74, 5.38, 24.44], [-0.3, 2.84, 24.44], [-1.43, 9.63, 24.67], [1.29, 1.63, 24.67], [-1.26, 6.93, 24.32], [-2.82, 2.82, 6.75], [0.0, 0.01, 7.03], [2.69, 5.63, 6.76], [-0.05, 2.87, 6.76], [1.31, 9.82, 8.7], [-2.83, 5.6, 8.66], [-0.04, 8.4, 8.66], [-1.47, 4.24, 8.68], [1.32, 7.04, 8.68], [4.12, 7.03, 8.67], [-0.02, 0.02, 10.71], [-2.81, 2.81, 10.71], [-0.08, 2.84, 10.69], [2.72, 5.65, 10.69], [-1.46, 1.45, 12.64], [-0.04, 8.39, 12.64], [-2.82, 5.59, 12.64], [1.3, 7.05, 12.64], [-1.48, 4.25, 12.64], [1.29, 9.84, 12.65], [-2.83, 2.82, 14.61], [5.56, 5.6, 14.61], [2.71, 5.64, 14.61], [-0.06, 2.85, 14.61], [1.29, 9.84, 16.58], [-2.82, 5.59, 16.59], [-0.04, 8.39, 16.59], [-1.48, 4.25, 16.59], [1.3, 7.05, 16.59], [-1.46, 1.45, 16.59], [5.54, 5.62, 18.56], [2.75, 8.39, 18.56], [-0.07, 2.84, 18.56], [2.72, 5.65, 18.56], [4.1, 7.03, 20.49], [-0.08, 8.43, 20.5], [-2.88, 5.61, 20.49], [1.33, 7.02, 20.58], [-1.48, 4.25, 20.58], [-4.24, 4.24, 20.49], [2.71, 8.42, 22.48], [5.53, 5.63, 22.44], [2.91, 5.57, 22.52], [-0.12, 2.66, 22.52], [-4.05, 4.27, 24.7], [-2.87, 5.87, 24.45], [0.16, 8.42, 24.45], [-1.38, 4.43, 24.33], [1.24, 6.83, 24.32], [3.91, 6.99, 24.7], [2.7, 8.42, 38.05], [0.46, 9.54, 38.04], [1.03, 7.86, 36.02], [-3.43, 4.51, 35.54], [-0.64, 7.3, 33.91], [0.46, 9.54, 33.29], [1.03, 7.86, 31.34], [-3.42, 4.5, 31.31], [2.71, 8.42, 29.36], [0.43, 9.5, 28.75], [0.78, 7.75, 27.12], [-1.38, 9.13, 26.65], [-3.99, 6.18, 38.05], [-0.62, 1.71, 38.04], [5.52, 5.62, 36.02], [1.06, 2.27, 35.54], [3.84, 5.06, 33.91], [-0.61, 1.71, 33.29], [5.52, 5.62, 31.34], [1.07, 2.26, 31.32], [-3.96, 6.16, 29.35], [-0.58, 1.74, 28.75], [5.52, 5.62, 27.24], [3.35, 6.92, 26.67], [0.49, 3.95, 38.05], [-1.75, 5.07, 38.04], [-1.18, 3.39, 36.02], [-0.08, 5.62, 35.54], [2.71, 8.42, 33.91], [-1.75, 5.06, 33.29], [-1.18, 3.39, 31.34], [-0.07, 5.63, 31.33], [0.53, 3.95, 29.38], [-1.7, 5.03, 28.8], [-0.93, 3.5, 27.13], [-3.5, 4.34, 26.67], [-0.65, 7.3, 38.05], [2.73, 2.83, 38.04], [-2.32, 6.74, 36.02], [-1.21, 8.98, 35.54], [-3.99, 6.18, 33.91], [2.74, 2.83, 33.29], [-2.32, 6.74, 31.35], [-1.22, 8.99, 31.32], [-0.67, 7.3, 29.38], [2.74, 2.83, 28.7], [-2.19, 6.61, 27.14], [1.24, 2.11, 26.65], [3.84, 5.06, 38.05], [1.59, 6.19, 38.04], [2.17, 4.5, 36.02], [3.27, 6.74, 35.54], [0.49, 3.94, 33.91], [1.6, 6.18, 33.29], [2.17, 4.51, 31.35], [3.27, 6.75, 31.31], [3.82, 5.08, 29.35], [1.55, 6.22, 28.8], [2.05, 4.63, 27.14], [-0.06, 5.63, 25.38]], "relaxed_positions_A": [[2.77, 2.82, 6.75], [-0.03, 5.6, 7.03], [-2.9, 5.63, 6.76], [-0.08, 8.46, 6.76], [1.34, 4.23, 8.7], [2.76, 5.6, 8.66], [-0.01, 2.8, 8.66], [4.12, 4.24, 8.68], [1.35, 1.45, 8.68], [-1.47, 7.03, 8.67], [-0.05, 5.61, 10.71], [2.78, 2.81, 10.71], [-0.11, 8.43, 10.69], [-2.87, 5.65, 10.69], [-1.49, 7.04, 12.64], [-0.01, 2.79, 12.64], [2.77, 5.59, 12.64], [1.33, 1.46, 12.64], [4.11, 4.25, 12.64], [1.32, 4.25, 12.65], [2.76, 2.82, 14.61], [-0.04, 5.6, 14.61], [-2.88, 5.64, 14.61], [-0.09, 8.44, 14.61], [1.32, 4.25, 16.58], [2.77, 5.59, 16.59], [-0.01, 2.79, 16.59], [4.11, 4.25, 16.59], [1.33, 1.46, 16.59], [-1.49, 7.04, 16.59], [-0.05, 5.62, 18.56], [2.77, 2.8, 18.56], [-0.1, 8.44, 18.56], [-2.87, 5.65, 18.56], [-1.47, 7.03, 20.58], [-0.05, 2.79, 20.53], [2.77, 5.6, 20.52], [1.35, 1.46, 20.48], [4.12, 4.22, 20.48], [1.33, 4.23, 20.58], [2.75, 2.83, 22.49], [-0.06, 5.62, 22.24], [-3.06, 5.68, 22.5], [-0.03, 8.62, 22.5], [1.14, 4.36, 24.3], [2.77, 5.37, 24.46], [-0.31, 2.8, 24.49], [-1.43, 9.62, 24.68], [1.29, 1.64, 24.68], [-1.28, 6.9, 24.3], [-2.82, 2.82, 6.75], [0.0, 0.01, 7.03], [2.69, 5.63, 6.76], [-0.05, 2.87, 6.76], [1.31, 9.82, 8.7], [-2.83, 5.6, 8.66], [-0.04, 8.4, 8.66], [-1.47, 4.24, 8.68], [1.32, 7.04, 8.68], [4.12, 7.03, 8.67], [-0.02, 0.02, 10.71], [-2.81, 2.81, 10.71], [-0.08, 2.84, 10.69], [2.72, 5.65, 10.69], [-1.46, 1.45, 12.64], [-0.04, 8.39, 12.64], [-2.82, 5.59, 12.64], [1.3, 7.05, 12.64], [-1.48, 4.25, 12.64], [1.29, 9.84, 12.65], [-2.83, 2.82, 14.61], [5.56, 5.6, 14.61], [2.71, 5.64, 14.61], [-0.06, 2.85, 14.61], [1.29, 9.84, 16.58], [-2.82, 5.59, 16.59], [-0.04, 8.39, 16.59], [-1.48, 4.25, 16.59], [1.3, 7.05, 16.59], [-1.46, 1.45, 16.59], [5.54, 5.62, 18.56], [2.75, 8.39, 18.56], [-0.07, 2.84, 18.56], [2.72, 5.65, 18.56], [4.1, 7.03, 20.48], [-0.05, 8.44, 20.53], [-2.88, 5.63, 20.52], [1.32, 7.03, 20.58], [-1.47, 4.25, 20.58], [-4.24, 4.23, 20.48], [2.71, 8.42, 22.49], [5.53, 5.63, 22.42], [2.92, 5.58, 22.51], [-0.11, 2.65, 22.5], [-4.04, 4.28, 24.69], [-2.91, 5.88, 24.47], [0.17, 8.46, 24.48], [-1.34, 4.43, 24.31], [1.2, 6.83, 24.31], [3.9, 6.98, 24.69], [2.71, 8.42, 38.15], [0.46, 9.54, 38.14], [1.03, 7.86, 36.12], [-3.42, 4.51, 35.64], [-0.64, 7.3, 34.01], [0.47, 9.54, 33.39], [1.04, 7.86, 31.41], [-3.42, 4.51, 31.41], [2.71, 8.42, 29.46], [0.46, 9.5, 28.78], [0.82, 7.74, 27.14], [-1.34, 9.09, 26.7], [-3.99, 6.19, 38.15], [-0.62, 1.72, 38.14], [5.52, 5.63, 36.12], [1.06, 2.27, 35.64], [3.85, 5.07, 34.01], [-0.61, 1.71, 33.39], [5.52, 5.63, 31.41], [1.07, 2.27, 31.4], [-3.97, 6.17, 29.41], [-0.6, 1.76, 28.78], [5.52, 5.63, 27.28], [3.33, 6.9, 26.7], [0.49, 3.95, 38.15], [-1.75, 5.07, 38.14], [-1.18, 3.39, 36.12], [-0.07, 5.63, 35.64], [2.71, 8.42, 34.01], [-1.75, 5.07, 33.39], [-1.18, 3.39, 31.41], [-0.07, 5.63, 31.42], [0.52, 3.94, 29.43], [-1.71, 5.03, 28.8], [-0.96, 3.51, 27.14], [-3.47, 4.35, 26.7], [-0.64, 7.3, 38.15], [2.73, 2.83, 38.14], [-2.32, 6.74, 36.12], [-1.21, 8.98, 35.64], [-3.99, 6.18, 34.01], [2.74, 2.83, 33.39], [-2.32, 6.74, 31.41], [-1.21, 8.98, 31.4], [-0.66, 7.31, 29.43], [2.74, 2.83, 28.74], [-2.18, 6.64, 27.16], [1.2, 2.16, 26.7], [3.84, 5.07, 38.15], [1.6, 6.19, 38.14], [2.17, 4.51, 36.12], [3.27, 6.75, 35.64], [0.5, 3.95, 34.01], [1.6, 6.18, 33.39], [2.17, 4.51, 31.41], [3.28, 6.74, 31.41], [3.83, 5.08, 29.41], [1.56, 6.22, 28.8], [2.04, 4.61, 27.16], [-0.07, 5.63, 25.26]], "largest_force_eV_per_A": 0.037}, "notes_on_the_results": {"warnings": ["The Fermi level has reached r²SCAN's own conduction band, whose carriers hold it back, so the barriers are less sure. The edges are read just behind the relaxed atoms.", "The joined cell has rearranged, moving an atom of Ti in TiSi₂ by 1.4 Å, and another search could end elsewhere."]}, "run_times": ["structure search with the learned potential PET-MAD and D3 (160 atoms): 339 s on 16 vCPUs (AMD EPYC).", "r²SCAN+rVV10 potentials and edges of a bulk crystal in our DFT code (10 atoms): 10 s on 16 vCPUs (AMD EPYC).", "HSE06 band edges of a bulk crystal in our DFT code (10 atoms): 11 s on 16 vCPUs (AMD EPYC).", "r²SCAN+rVV10 relaxation of a slab in our DFT code, 7 runs (60 to 160 atoms): 83 to 434 s each on 16 vCPUs (Intel Xeon).", "r²SCAN+rVV10 single point of a slab in our DFT code, 7 runs (60 to 160 atoms): 43 to 766 s each on 16 vCPUs (Intel Xeon)."]}